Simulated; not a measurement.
{"series": "Wet etching by HO₂⁻, as an oxidant, with 3 further water molecules: Si–GeH₃, with OH or GeH₃ on the centre", "what_changes": "the number of GeH₃ groups on the centre", "about": "These values are gathered from the members' own records, and the series may have further members that aren't given here. A pair of members is compared in the methods that have both. The methods disagree on it if two put it in opposite orders, each by more than any stated margin, and it's otherwise too close to tell if one is within that margin. Signs are counted likewise. A percentage is null where the mean size is within the margin. Agreement between methods doesn't show that they're right.", "quantities": [{"quantity": "the free-energy barrier at 25 °C, in kJ/mol, as the largest rise from the separate reactants, their complex or an intermediate", "methods_and_checks": ["Each cluster is a free molecule, whose name gives the bond that breaks after a dash, or as atoms 1 and 2 of its SMILES, and one step's rate isn't a film's etch rate. The functionals' values are def2-TZVPD single points by PySCF 2.15.1, in SMD water unless another continuum is named, on B3LYP-D4's structures, which a learned potential proposed, and with B3LYP-D4's vibrations. Any CCSD(T) is Psi4 1.11's DLPNO, with MP2's correction to the basis limit and ωB97M-V's solvation. The separate reactants are the cluster alone, and the etchant with its waters, each at 1 mol/L but for water, which is pure. Every method's barrier is along the path whose top is the lowest found by ωB97M-V, though it may start from a minimum beside that path, and every method's highest free energy is on that same path, which needn't be the lowest by the other methods. These calculations missed their check against measurements. ωB97M-V's barriers are 13 kJ/mol (17%) off on average for molecules in water, and order 49 of 53 clearly different pairs rightly, but its differences are about as far off as the measured ones are large. Against films' etch rates it's 27 kJ/mol (30%) off for Si, Ge and their compounds, and 44 (54%) too low for metals' oxides. It orders only 24 of 35 clear pairs of films rightly, and wrongly makes nitride faster than silica in dilute HF, and Ge slower than Si in H₂O₂.", "In our oxidations by peroxides, ωB97M-V is on average 14 kJ/mol (about 12% of the barrier) above CCSD(T) at 100 highest saddles whose O–O is over 1.7 Å, by up to 49, but on average level with it at 292 shorter ones. So a barrier with a long O–O is probably too high, and its choice between two mechanisms with unlike O–O lengths is unreliable.", "The products' complex is the lowest oxidised form that was found, which may lie further steps beyond the last saddle."], "members": [{"member": "Si(OH)₃–GeH₃", "note": "Oxidation in several steps.", "ωB97M-V": 39.3, "PBE0-D3(BJ)": 45.4, "r²SCAN-D4": 39.4, "LC-ωPBE-D3(BJ)": 63.8, "ωB97M-V in C-PCM": 39.3}, {"member": "Si(GeH₃)(OH)₂–GeH₃", "note": "Oxidation in several steps.", "ωB97M-V": 34.1, "PBE0-D3(BJ)": 44.4, "r²SCAN-D4": 40.2, "LC-ωPBE-D3(BJ)": 53.9, "CCSD(T)": 40.8, "ωB97M-V in C-PCM": 37.6}, {"member": "Si(GeH₃)₂(OH)–GeH₃", "note": "Oxidation in several steps.", "ωB97M-V": 36.9, "PBE0-D3(BJ)": 47.4, "r²SCAN-D4": 42.4, "LC-ωPBE-D3(BJ)": 57.9, "ωB97M-V in C-PCM": 34.1}, {"member": "Si(GeH₃)₃–GeH₃", "note": "Oxidation in several steps.", "ωB97M-V": 84.4, "PBE0-D3(BJ)": 77.4, "r²SCAN-D4": 53.7, "LC-ωPBE-D3(BJ)": 118.5, "ωB97M-V in C-PCM": 78.2}], "agreement": {"margin": 4.0, "all methods": {"on_each_member's_sign": {"agree": 4, "disagree": 0}, "on_each_pair's_order": {"agree": 3, "disagree": 0, "too_close_to_tell": 3}}, "PBE0-D3(BJ) against ωB97M-V": {"on_each_member's_sign": {"agree": 4, "disagree": 0}, "on_each_pair's_order": {"agree": 3, "disagree": 0, "too_close_to_tell": 3}, "mean_difference": 4.97, "mean_absolute_difference_as_percent_of_the_mean_size": 17.4, "mean_absolute_difference_in_changes_between_members_as_percent_of_their_mean_size": 37.0}, "r²SCAN-D4 against ωB97M-V": {"on_each_member's_sign": {"agree": 4, "disagree": 0}, "on_each_pair's_order": {"agree": 3, "disagree": 0, "too_close_to_tell": 3}, "mean_difference": -4.75, "mean_absolute_difference_as_percent_of_the_mean_size": 21.8, "mean_absolute_difference_in_changes_between_members_as_percent_of_their_mean_size": 75.5}, "LC-ωPBE-D3(BJ) against ωB97M-V": {"on_each_member's_sign": {"agree": 4, "disagree": 0}, "on_each_pair's_order": {"agree": 4, "disagree": 0, "too_close_to_tell": 2}, "mean_difference": 24.8, "mean_absolute_difference_as_percent_of_the_mean_size": 51.1, "mean_absolute_difference_in_changes_between_members_as_percent_of_their_mean_size": 30.3}, "ωB97M-V in C-PCM against ωB97M-V": {"on_each_member's_sign": {"agree": 4, "disagree": 0}, "on_each_pair's_order": {"agree": 3, "disagree": 0, "too_close_to_tell": 3}, "mean_difference": -1.38, "mean_absolute_difference_as_percent_of_the_mean_size": 6.4, "mean_absolute_difference_in_changes_between_members_as_percent_of_their_mean_size": 20.8}}}, {"quantity": "the path's highest free energy above the separate reactants at 25 °C, in kJ/mol", "methods_and_checks": ["Each cluster is a free molecule, whose name gives the bond that breaks after a dash, or as atoms 1 and 2 of its SMILES, and one step's rate isn't a film's etch rate. The functionals' values are def2-TZVPD single points by PySCF 2.15.1, in SMD water unless another continuum is named, on B3LYP-D4's structures, which a learned potential proposed, and with B3LYP-D4's vibrations. Any CCSD(T) is Psi4 1.11's DLPNO, with MP2's correction to the basis limit and ωB97M-V's solvation. The separate reactants are the cluster alone, and the etchant with its waters, each at 1 mol/L but for water, which is pure. Every method's barrier is along the path whose top is the lowest found by ωB97M-V, though it may start from a minimum beside that path, and every method's highest free energy is on that same path, which needn't be the lowest by the other methods. These calculations missed their check against measurements. ωB97M-V's barriers are 13 kJ/mol (17%) off on average for molecules in water, and order 49 of 53 clearly different pairs rightly, but its differences are about as far off as the measured ones are large. Against films' etch rates it's 27 kJ/mol (30%) off for Si, Ge and their compounds, and 44 (54%) too low for metals' oxides. It orders only 24 of 35 clear pairs of films rightly, and wrongly makes nitride faster than silica in dilute HF, and Ge slower than Si in H₂O₂.", "In our oxidations by peroxides, ωB97M-V is on average 14 kJ/mol (about 12% of the barrier) above CCSD(T) at 100 highest saddles whose O–O is over 1.7 Å, by up to 49, but on average level with it at 292 shorter ones. So a barrier with a long O–O is probably too high, and its choice between two mechanisms with unlike O–O lengths is unreliable.", "The products' complex is the lowest oxidised form that was found, which may lie further steps beyond the last saddle."], "members": [{"member": "Si(OH)₃–GeH₃", "ωB97M-V": 34.0, "PBE0-D3(BJ)": 36.0, "r²SCAN-D4": 27.0, "LC-ωPBE-D3(BJ)": 61.7, "ωB97M-V in C-PCM": 25.7}, {"member": "Si(GeH₃)(OH)₂–GeH₃", "ωB97M-V": 30.0, "PBE0-D3(BJ)": 34.7, "r²SCAN-D4": 26.5, "LC-ωPBE-D3(BJ)": 53.3, "CCSD(T)": 35.6, "ωB97M-V in C-PCM": 24.7}, {"member": "Si(GeH₃)₂(OH)–GeH₃", "ωB97M-V": 35.1, "PBE0-D3(BJ)": 41.0, "r²SCAN-D4": 33.3, "LC-ωPBE-D3(BJ)": 57.9, "ωB97M-V in C-PCM": 26.4}, {"member": "Si(GeH₃)₃–GeH₃", "ωB97M-V": 84.4, "PBE0-D3(BJ)": 77.4, "r²SCAN-D4": 53.7, "LC-ωPBE-D3(BJ)": 118.5, "ωB97M-V in C-PCM": 78.2}], "agreement": {"margin": 4.0, "all methods": {"on_each_member's_sign": {"agree": 4, "disagree": 0}, "on_each_pair's_order": {"agree": 3, "disagree": 0, "too_close_to_tell": 3}}, "PBE0-D3(BJ) against ωB97M-V": {"on_each_member's_sign": {"agree": 4, "disagree": 0}, "on_each_pair's_order": {"agree": 4, "disagree": 0, "too_close_to_tell": 2}, "mean_difference": 1.4, "mean_absolute_difference_as_percent_of_the_mean_size": 10.7, "mean_absolute_difference_in_changes_between_members_as_percent_of_their_mean_size": 25.2}, "r²SCAN-D4 against ωB97M-V": {"on_each_member's_sign": {"agree": 4, "disagree": 0}, "on_each_pair's_order": {"agree": 4, "disagree": 0, "too_close_to_tell": 2}, "mean_difference": -10.8, "mean_absolute_difference_as_percent_of_the_mean_size": 23.4, "mean_absolute_difference_in_changes_between_members_as_percent_of_their_mean_size": 54.9}, "LC-ωPBE-D3(BJ) against ωB97M-V": {"on_each_member's_sign": {"agree": 4, "disagree": 0}, "on_each_pair's_order": {"agree": 4, "disagree": 0, "too_close_to_tell": 2}, "mean_difference": 27.0, "mean_absolute_difference_as_percent_of_the_mean_size": 58.8, "mean_absolute_difference_in_changes_between_members_as_percent_of_their_mean_size": 23.3}, "ωB97M-V in C-PCM against ωB97M-V": {"on_each_member's_sign": {"agree": 4, "disagree": 0}, "on_each_pair's_order": {"agree": 3, "disagree": 0, "too_close_to_tell": 3}, "mean_difference": -7.13, "mean_absolute_difference_as_percent_of_the_mean_size": 15.5, "mean_absolute_difference_in_changes_between_members_as_percent_of_their_mean_size": 7.5}}}]}